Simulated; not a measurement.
{"material": "I4₁md NbP(001) on Pnma YF₃(010)", "family": "metals on semiconductors and insulators", "design": {"substrate": "YF3", "film": "NbP", "fit": 1}, "method": "One abrupt interface between two stoichiometric slabs in vacuum, at 0 K, with the film strained to the substrate. The bulk runs that line the slabs up are on that build too, but HSE06's edges are from an earlier one, and keep the places that they have there against the middle of r²SCAN+rVV10's gap. Indices are on the axes of each space group's standard setting. Each crystal was relaxed beforehand in r²SCAN+rVV10 in VASP. The learned potential PET-MAD ranked its faces and endings, and with D3 chose the arrangement, and but for magnetic metals and some other magnets set the film's thinning and inner displacements and each slab's far face, which DFT holds as they are. On earlier builds of our DFT code (PAW, 480 eV, dipole correction), r²SCAN+rVV10 first relaxed up to 6 Å on each side of the interface, and the same atoms of each slab alone, for up to three pairs of endings. The reported pair is the one that then had the highest work of separation less the cost of its two cuts, which is the potential's less what the bare slabs gain in DFT. The (001) of NbP is cut with its metal outermost. Wherever its bare slab's outer plane isn't yet wholly of P, the method starts that slab again with its outer bilayer slid and turned over, so that each Nb lies over an atom of P in the next bilayer, and each P over one of Nb. The film is then joined to the substrate again. PET-MAD, with D3, tries 48 placings of the two relaxed slabs as rigid bodies, and r²SCAN+rVV10 relaxes the best. That cell ends 0.49 J/m² below the first, so it's reported, and its positions from the learned potential are that placing's. In the reported joined cell, NbP's outer plane is wholly of P. The other bare slab is the search's own, and may not be its lowest. Band edges are those of the unstrained bulk crystals in HSE06, plus any spin–orbit shift, lined up by the atoms' potentials in each slab's middle, and followed to the interface along any field there. The spin–orbit shifts of YF₃ are from r²SCAN in VASP.", "check_against_measurements": {"summary": "The barriers were compared with published measurements on 249 pairs, whatever face was measured and with a pair's two barriers related by its measured gap, and were 0.45 eV off for electrons and 0.53 for holes (root mean square), with the largest misses on wide gaps. Their differences between two substrates under one metal beat predicting none, though for electrons only narrowly without the gaps of over 5 eV, but those between two metals on one substrate didn't: they were 0.44 eV off against 0.38, though 70% of those measured at 0.2 eV or more had the right sign. The works were compared with those of 62 pairs, mostly from liquid drops on ceramics or glass and then raised by 28% (the median by which the solid metals' calculated surface energies exceed their liquids' measured surface tensions), and were 0.76 J/m² too high on average, most of all on nitrides, SiC and diamond, and their differences were worse than predicting none (1.04 against 0.54 J/m²). The dipole is unchecked. Where two metals' barriers were calculated to differ by 0.65 eV or more, the measured difference was typically a third of that, so a ranking of metals is the calculation's, and may not hold in real contacts. The 25 electron barriers that were calculated at 0.6 eV or less, with 1.5 eV or more for holes, were 0.5 eV too low on average. About a fifth of the library was added after this comparison: most of its magnets, ordered alloys and semimetals, every crystal of over 24 atoms, and those with Pr, Nd or a noble gas. Eleven electron barriers with those metals, seven of them Cr's, were then 0.77 eV off, or 0.43 without Cr on BN, which was 2.2 eV too low. Three more were stopped unfinished.", "properties": {"electron barrier": {"bar": "missed, with an error in a change of substrate of 0.63 eV, against a bar of 0.40 and 1.31 for predicting no change", "least_change_taken_as_resolved": "0.65 eV"}, "hole barrier": {"bar": "missed, with an error in a change of substrate of 0.80 eV, against a bar of 0.40 and 1.71 for predicting no change", "least_change_taken_as_resolved": "0.8 eV"}}, "failed": {"a barrier's change between two metals on one substrate": "an error of 0.44 eV, against a bar of 0.40 and 0.38 for predicting no change", "work of separation": "an error in a change of 1.04 J/m², against a bar of 0.45 and 0.54 for predicting no change"}}, "known_limit": "Against measurements of liquid metals on crystals with a gap, this method's works of separation did worse than predicting no change. They are those of ideal, clean faces, and can be many times the measured ones, above all on diamond, SiC and nitrides.", "warnings": ["Nothing tests how far the two crystals would react in time, or whether this interface could be grown. Other faces, endings or oxygen contents can give very different values."], "caution": "Some of these results are doubtful; see the notes after them.", "substrate": {"formula": "YF3", "space_group": "Pnma", "lattice_lengths_A": [6.37, 6.835, 4.34], "face": "(010)", "cells_in_the_ending": 1, "outer_planes_before_relaxing": "F₂, Y₂F₂ at 1.3 Å, F₂ at 2.6 Å", "on_the_relaxed_bare_face": "each element's outermost atom lies at a depth of 0.0 Å for F and 1.3 Å for Y", "hse06_gap_eV": 10.31, "r2scan_rvv10_gap_without_spin_orbit_coupling_eV": 8.72, "spin_orbit_coupling_included": true, "bare_ionisation_energy_eV": 10.75, "bare_electron_affinity_eV": 0.44}, "film": {"formula": "NbP", "space_group": "I4_1md", "lattice_lengths_A": [3.334, 3.334, 11.399], "face": "(001)", "cells_in_the_ending": 1, "outer_planes_before_relaxing": "Nb, P at 0.9 Å, Nb at 2.8 Å", "on_the_relaxed_bare_face": "each element's outermost atom lies at a depth of 0.0 Å for P and 0.9 Å for Nb", "note": "The lattice lengths are the unstrained crystal's, and the bare levels the strained film's.", "bare_work_function_eV": 4.64}, "fit": "8 cells of NbP(001) on 3 of YF₃(010), with [010] along [100], in 82.9 Å² and 224 atoms; the film is strained by −2.4% and −4.5% in the plane and +3.2% along its normal", "values": {"electron_barrier_eV": 4.29, "hole_barrier_eV": 6.02, "work_of_separation_J_per_m2": 0.33, "shortest_distance_across_A": 3.12, "interface_dipole_eV": -0.09}, "standard_errors": {}, "definitions": {"electron_barrier_eV": "The substrate's conduction edge less the Fermi level.", "hole_barrier_eV": "The Fermi level less the substrate's valence edge.", "work_of_separation_J_per_m2": "The energy to part the interface into two relaxed slabs, with the film still strained.", "shortest_distance_across_A": "The shortest distance between an atom of the substrate and one of the film.", "interface_dipole_eV": "How far joining raises the film's levels against the substrate's, from where a common vacuum level puts them."}, "search": ["the learned potential PET-MAD, with D3's dispersion, relaxed 32 placings, and has a work of separation of 1.23 J/m² for the first joined cell, against its own bare slabs", "YF₃ ends, before relaxing and in one cell of its face, in F₂, Y₂F₂ at 1.3 Å, F₂ at 2.6 Å", "NbP ends, before relaxing and in one cell of its face, in Nb, P at 0.9 Å, Nb at 2.8 Å"], "other_endings": [], "bonding": "shortest distance across 3.12 Å (P–F, the film's atom first); contacts within 1.17 times their covalent radii and 0.7 Å of both atoms' shortest: none", "structure": {"cell_A": [[0.0, 6.37, 0.0], [-13.019, 0.0, 0.0], [0.0, 0.0, 48.0]], "symbols": "F F Y Y F F F F F F Y Y F F F F F F Y Y F F F F F F Y Y F F F F F F Y Y F F F F F F Y Y F F F F F F Y Y F F F F F F Y Y F F F F F F Y Y F F F F F F Y Y F F F F F F Y Y F F F F F F Y Y F F F F F F Y Y F F F F F F Y Y F F F F F F Y Y F F F F F F Y Y F F F F F F Y Y F F F F F F Y Y F F F F P Nb P Nb P Nb P Nb P Nb P Nb P Nb P Nb P Nb P Nb P Nb P Nb P Nb P Nb P Nb P Nb P Nb P Nb P Nb P Nb P Nb P Nb P Nb P Nb P Nb P Nb P Nb P Nb P Nb P Nb P Nb P Nb P Nb P Nb P Nb P Nb P Nb P Nb P Nb P Nb", "substrate_atoms": 144, "positions_from_the_learned_potential_A": [[-5.91, 4.19, 6.57], [-4.94, 1.01, 6.57], [-4.68, 5.56, 7.84], [-6.17, 2.38, 7.84], [-8.23, 3.32, 7.8], [-6.95, 0.13, 7.8], [-4.89, 1.05, 9.16], [-5.96, 4.24, 9.16], [-8.16, 5.33, 9.99], [-7.03, 2.14, 9.99], [-8.41, 0.84, 11.28], [-6.79, 4.02, 11.28], [-4.71, 3.05, 11.29], [-6.14, 6.23, 11.29], [-7.02, 2.13, 12.57], [-8.17, 5.31, 12.57], [-6.0, 4.24, 13.43], [-4.85, 1.06, 13.43], [-4.61, 5.54, 14.71], [-6.24, 2.35, 14.71], [-8.31, 3.32, 14.71], [-6.88, 0.13, 14.71], [-4.85, 1.06, 15.99], [-6.0, 4.24, 15.99], [-8.17, 5.31, 16.85], [-7.02, 2.13, 16.85], [-8.41, 0.83, 18.13], [-6.78, 4.02, 18.13], [-4.71, 3.05, 18.13], [-6.14, 6.24, 18.13], [-7.02, 2.13, 19.41], [-8.17, 5.31, 19.41], [-6.0, 4.24, 20.27], [-4.85, 1.06, 20.27], [-4.62, 5.54, 21.55], [-6.23, 2.35, 21.55], [-8.3, 3.32, 21.54], [-6.88, 0.14, 21.54], [-4.86, 1.04, 22.85], [-5.98, 4.23, 22.85], [-8.13, 5.32, 23.67], [-7.06, 2.13, 23.67], [-8.33, 0.8, 24.98], [-6.86, 3.99, 24.98], [-4.79, 3.05, 25.02], [-6.06, 6.24, 25.03], [-7.11, 2.18, 26.24], [-8.08, 5.36, 26.24], [-1.57, 4.19, 6.57], [-0.6, 1.01, 6.57], [-0.34, 5.56, 7.84], [-1.83, 2.38, 7.84], [-3.89, 3.32, 7.8], [-2.61, 0.13, 7.8], [-0.55, 1.05, 9.16], [-1.62, 4.24, 9.16], [-3.82, 5.33, 9.99], [-2.69, 2.14, 9.99], [-4.07, 0.84, 11.28], [-2.45, 4.02, 11.28], [-0.37, 3.05, 11.29], [-1.8, 6.23, 11.29], [-2.68, 2.13, 12.57], [-3.83, 5.31, 12.57], [-1.66, 4.24, 13.43], [-0.51, 1.06, 13.43], [-0.27, 5.54, 14.71], [-1.9, 2.35, 14.71], [-3.97, 3.32, 14.71], [-2.54, 0.13, 14.71], [-0.51, 1.06, 15.99], [-1.66, 4.24, 15.99], [-3.83, 5.31, 16.85], [-2.68, 2.13, 16.85], [-4.07, 0.83, 18.13], [-2.44, 4.02, 18.13], [-0.37, 3.05, 18.13], [-1.8, 6.24, 18.13], [-2.68, 2.13, 19.41], [-3.83, 5.31, 19.41], [-1.66, 4.24, 20.27], [-0.51, 1.06, 20.27], [-0.28, 5.54, 21.55], [-1.89, 2.35, 21.55], [-3.97, 3.32, 21.54], [-2.54, 0.14, 21.54], [-0.52, 1.04, 22.85], [-1.64, 4.23, 22.85], [-3.79, 5.32, 23.67], [-2.72, 2.13, 23.67], [-3.99, 0.8, 24.98], [-2.52, 3.99, 24.98], [-0.45, 3.05, 25.02], [-1.72, 6.24, 25.03], [-2.77, 2.18, 26.24], [-3.74, 5.36, 26.24], [-10.25, 4.19, 6.57], [-9.28, 1.01, 6.57], [-9.02, 5.56, 7.84], [-10.51, 2.38, 7.84], [-12.57, 3.32, 7.8], [-11.29, 0.13, 7.8], [-9.23, 1.05, 9.16], [-10.3, 4.24, 9.16], [-12.5, 5.33, 9.99], [-11.37, 2.14, 9.99], [-12.75, 0.84, 11.28], [-11.13, 4.02, 11.28], [-9.05, 3.05, 11.29], [-10.48, 6.23, 11.29], [-11.36, 2.13, 12.57], [-12.51, 5.31, 12.57], [-10.34, 4.24, 13.43], [-9.19, 1.06, 13.43], [-8.95, 5.54, 14.71], [-10.58, 2.35, 14.71], [-12.65, 3.32, 14.71], [-11.22, 0.13, 14.71], [-9.19, 1.06, 15.99], [-10.34, 4.24, 15.99], [-12.51, 5.31, 16.85], [-11.36, 2.13, 16.85], [-12.75, 0.83, 18.13], [-11.12, 4.02, 18.13], [-9.05, 3.05, 18.13], [-10.48, 6.24, 18.13], [-11.36, 2.13, 19.41], [-12.51, 5.31, 19.41], [-10.34, 4.24, 20.27], [-9.19, 1.06, 20.27], [-8.96, 5.54, 21.55], [-10.57, 2.35, 21.55], [-12.64, 3.32, 21.54], [-11.22, 0.14, 21.54], [-9.2, 1.04, 22.85], [-10.32, 4.23, 22.85], [-12.47, 5.32, 23.67], [-11.4, 2.13, 23.67], [-12.67, 0.8, 24.98], [-11.2, 3.99, 24.98], [-9.13, 3.05, 25.02], [-10.4, 6.24, 25.03], [-11.45, 2.18, 26.24], [-12.42, 5.36, 26.24], [-5.88, 5.32, 41.43], [-4.25, 0.54, 40.45], [-5.88, 3.73, 38.51], [-4.25, 5.32, 37.48], [-7.51, 3.73, 35.56], [-5.88, 5.32, 34.55], [-7.51, 5.32, 32.65], [-5.88, 0.54, 31.67], [-12.39, 3.73, 28.88], [-7.51, 5.32, 29.83], [-2.63, 5.32, 41.43], [-1.0, 0.54, 40.45], [-2.63, 3.73, 38.51], [-1.0, 5.32, 37.48], [-4.25, 3.73, 35.56], [-2.63, 5.32, 34.55], [-4.26, 5.32, 32.65], [-2.63, 0.54, 31.67], [-5.88, 3.73, 28.88], [-1.0, 2.14, 29.83], [-12.39, 5.32, 41.43], [-10.76, 0.54, 40.45], [-12.39, 3.73, 38.51], [-10.76, 5.32, 37.48], [-1.0, 3.73, 35.56], [-12.39, 5.32, 34.55], [-1.0, 5.32, 32.65], [-12.39, 0.54, 31.67], [-12.39, 0.54, 28.88], [-7.51, 2.14, 29.83], [-9.13, 5.32, 41.43], [-7.5, 0.54, 40.45], [-9.14, 3.73, 38.51], [-7.51, 5.32, 37.48], [-10.76, 3.73, 35.56], [-9.14, 5.32, 34.55], [-10.77, 5.32, 32.65], [-9.14, 0.54, 31.67], [-9.14, 3.73, 28.88], [-4.26, 5.32, 29.83], [-5.88, 2.13, 41.43], [-4.25, 3.73, 40.45], [-5.88, 0.54, 38.51], [-4.25, 2.14, 37.48], [-7.51, 0.55, 35.56], [-5.88, 2.14, 34.55], [-7.51, 2.14, 32.65], [-5.88, 3.73, 31.67], [-5.88, 0.54, 28.88], [-10.77, 2.14, 29.83], [-2.63, 2.13, 41.43], [-1.0, 3.73, 40.45], [-2.63, 0.54, 38.51], [-1.0, 2.14, 37.48], [-4.25, 0.55, 35.56], [-2.63, 2.14, 34.55], [-4.26, 2.14, 32.65], [-2.63, 3.73, 31.67], [-2.63, 0.54, 28.88], [-1.0, 5.32, 29.83], [-12.39, 2.13, 41.43], [-10.76, 3.73, 40.45], [-12.39, 0.54, 38.51], [-10.76, 2.14, 37.48], [-1.0, 0.55, 35.56], [-12.39, 2.14, 34.55], [-1.0, 2.14, 32.65], [-12.39, 3.73, 31.67], [-2.63, 3.73, 28.88], [-4.26, 2.14, 29.83], [-9.13, 2.13, 41.43], [-7.5, 3.73, 40.45], [-9.14, 0.54, 38.51], [-7.51, 2.14, 37.48], [-10.76, 0.55, 35.56], [-9.14, 2.14, 34.55], [-10.77, 2.14, 32.65], [-9.14, 3.73, 31.67], [-9.14, 0.54, 28.88], [-10.77, 5.32, 29.83]], "relaxed_positions_A": [[-5.91, 4.19, 6.57], [-4.94, 1.01, 6.57], [-4.68, 5.56, 7.84], [-6.17, 2.38, 7.84], [-8.23, 3.32, 7.8], [-6.95, 0.13, 7.8], [-4.89, 1.05, 9.16], [-5.96, 4.24, 9.16], [-8.16, 5.33, 9.99], [-7.03, 2.14, 9.99], [-8.41, 0.84, 11.28], [-6.79, 4.02, 11.28], [-4.71, 3.05, 11.29], [-6.14, 6.23, 11.29], [-7.02, 2.13, 12.57], [-8.17, 5.31, 12.57], [-6.0, 4.24, 13.43], [-4.85, 1.06, 13.43], [-4.61, 5.54, 14.71], [-6.24, 2.35, 14.71], [-8.31, 3.32, 14.71], [-6.88, 0.13, 14.71], [-4.85, 1.06, 15.99], [-6.0, 4.24, 15.99], [-8.17, 5.31, 16.85], [-7.02, 2.13, 16.85], [-8.41, 0.83, 18.13], [-6.78, 4.02, 18.13], [-4.71, 3.05, 18.13], [-6.14, 6.24, 18.13], [-7.02, 2.13, 19.41], [-8.17, 5.31, 19.41], [-6.0, 4.24, 20.27], [-4.85, 1.06, 20.27], [-4.62, 5.54, 21.55], [-6.23, 2.35, 21.55], [-8.3, 3.32, 21.54], [-6.88, 0.14, 21.54], [-4.87, 1.04, 22.84], [-5.98, 4.23, 22.85], [-8.13, 5.31, 23.67], [-7.06, 2.13, 23.67], [-8.34, 0.8, 24.99], [-6.85, 3.98, 24.99], [-4.79, 3.04, 25.03], [-6.07, 6.24, 25.02], [-7.12, 2.16, 26.25], [-8.07, 5.35, 26.24], [-1.57, 4.19, 6.57], [-0.6, 1.01, 6.57], [-0.34, 5.56, 7.84], [-1.83, 2.38, 7.84], [-3.89, 3.32, 7.8], [-2.61, 0.13, 7.8], [-0.55, 1.05, 9.16], [-1.62, 4.24, 9.16], [-3.82, 5.33, 9.99], [-2.69, 2.14, 9.99], [-4.07, 0.84, 11.28], [-2.45, 4.02, 11.28], [-0.37, 3.05, 11.29], [-1.8, 6.23, 11.29], [-2.68, 2.13, 12.57], [-3.83, 5.31, 12.57], [-1.66, 4.24, 13.43], [-0.51, 1.06, 13.43], [-0.27, 5.54, 14.71], [-1.9, 2.35, 14.71], [-3.97, 3.32, 14.71], [-2.54, 0.13, 14.71], [-0.51, 1.06, 15.99], [-1.66, 4.24, 15.99], [-3.83, 5.31, 16.85], [-2.68, 2.13, 16.85], [-4.07, 0.83, 18.13], [-2.44, 4.02, 18.13], [-0.37, 3.05, 18.13], [-1.8, 6.24, 18.13], [-2.68, 2.13, 19.41], [-3.83, 5.31, 19.41], [-1.66, 4.24, 20.27], [-0.51, 1.06, 20.27], [-0.28, 5.54, 21.55], [-1.89, 2.35, 21.55], [-3.97, 3.32, 21.54], [-2.55, 0.14, 21.54], [-0.53, 1.04, 22.85], [-1.64, 4.23, 22.85], [-3.79, 5.31, 23.66], [-2.73, 2.13, 23.66], [-4.0, 0.8, 24.97], [-2.51, 3.98, 24.98], [-0.44, 3.04, 25.03], [-1.73, 6.22, 25.03], [-2.75, 2.15, 26.2], [-3.77, 5.34, 26.23], [-10.25, 4.19, 6.57], [-9.28, 1.01, 6.57], [-9.02, 5.56, 7.84], [-10.51, 2.38, 7.84], [-12.57, 3.32, 7.8], [-11.29, 0.13, 7.8], [-9.23, 1.05, 9.16], [-10.3, 4.24, 9.16], [-12.5, 5.33, 9.99], [-11.37, 2.14, 9.99], [-12.75, 0.84, 11.28], [-11.13, 4.02, 11.28], [-9.05, 3.05, 11.29], [-10.48, 6.23, 11.29], [-11.36, 2.13, 12.57], [-12.51, 5.31, 12.57], [-10.34, 4.24, 13.43], [-9.19, 1.06, 13.43], [-8.95, 5.54, 14.71], [-10.58, 2.35, 14.71], [-12.65, 3.32, 14.71], [-11.22, 0.13, 14.71], [-9.19, 1.06, 15.99], [-10.34, 4.24, 15.99], [-12.51, 5.31, 16.85], [-11.36, 2.13, 16.85], [-12.75, 0.83, 18.13], [-11.12, 4.02, 18.13], [-9.05, 3.05, 18.13], [-10.48, 6.24, 18.13], [-11.36, 2.13, 19.41], [-12.51, 5.31, 19.41], [-10.34, 4.24, 20.27], [-9.19, 1.06, 20.27], [-8.96, 5.54, 21.55], [-10.57, 2.35, 21.54], [-12.64, 3.32, 21.54], [-11.22, 0.14, 21.54], [-9.21, 1.04, 22.85], [-10.32, 4.23, 22.84], [-12.46, 5.32, 23.65], [-11.4, 2.12, 23.66], [-12.68, 0.8, 24.98], [-11.19, 3.98, 24.97], [-9.12, 3.05, 25.02], [-10.4, 6.22, 25.03], [-11.41, 2.16, 26.22], [-12.45, 5.33, 26.2], [-5.88, 5.33, 41.41], [-4.25, 0.55, 40.43], [-5.88, 3.74, 38.49], [-4.25, 5.33, 37.46], [-7.51, 3.74, 35.54], [-5.88, 5.33, 34.53], [-7.51, 5.33, 32.62], [-5.89, 0.55, 31.65], [-12.4, 3.74, 28.89], [-7.51, 5.33, 29.79], [-2.62, 5.33, 41.41], [-1.0, 0.55, 40.43], [-2.63, 3.74, 38.49], [-1.0, 5.33, 37.46], [-4.25, 3.74, 35.54], [-2.63, 5.33, 34.53], [-4.26, 5.33, 32.63], [-2.63, 0.55, 31.66], [-5.88, 3.74, 28.84], [-1.0, 2.15, 29.83], [-12.39, 5.33, 41.41], [-10.76, 0.55, 40.43], [-12.39, 3.74, 38.49], [-10.76, 5.33, 37.46], [-1.0, 3.74, 35.54], [-12.39, 5.33, 34.53], [-1.0, 5.33, 32.63], [-12.39, 0.55, 31.66], [-12.4, 0.56, 28.88], [-7.51, 2.15, 29.79], [-9.13, 5.33, 41.41], [-7.5, 0.55, 40.43], [-9.14, 3.74, 38.49], [-7.51, 5.33, 37.46], [-10.76, 3.74, 35.54], [-9.14, 5.33, 34.53], [-10.76, 5.33, 32.63], [-9.13, 0.55, 31.65], [-9.15, 3.74, 28.86], [-4.25, 5.33, 29.81], [-5.88, 2.14, 41.41], [-4.25, 3.73, 40.43], [-5.88, 0.55, 38.49], [-4.25, 2.15, 37.46], [-7.51, 0.55, 35.54], [-5.88, 2.15, 34.53], [-7.51, 2.15, 32.62], [-5.89, 3.74, 31.64], [-5.88, 0.56, 28.85], [-10.77, 2.15, 29.82], [-2.62, 2.14, 41.41], [-1.0, 3.73, 40.43], [-2.63, 0.55, 38.49], [-1.0, 2.15, 37.46], [-4.25, 0.55, 35.54], [-2.63, 2.15, 34.53], [-4.26, 2.15, 32.63], [-2.63, 3.74, 31.66], [-2.62, 0.56, 28.89], [-1.0, 5.33, 29.83], [-12.39, 2.14, 41.41], [-10.76, 3.73, 40.43], [-12.39, 0.55, 38.49], [-10.76, 2.15, 37.46], [-1.0, 0.55, 35.54], [-12.39, 2.15, 34.53], [-1.0, 2.15, 32.63], [-12.39, 3.74, 31.66], [-2.62, 3.74, 28.88], [-4.26, 2.15, 29.8], [-9.13, 2.14, 41.41], [-7.5, 3.73, 40.43], [-9.14, 0.55, 38.49], [-7.51, 2.15, 37.46], [-10.76, 0.55, 35.54], [-9.14, 2.15, 34.53], [-10.76, 2.15, 32.63], [-9.13, 3.74, 31.65], [-9.15, 0.56, 28.84], [-10.77, 5.33, 29.81]], "largest_force_eV_per_A": 0.049}, "notes_on_the_results": {"warnings": ["The joined cell has rearranged, moving an atom of Nb in NbP by 2.0 Å, and another search could end elsewhere.", "Alone, the slab of NbP has rearranged, moving an atom of Nb by 2.0 Å, much as in the joined cell. Its bare levels are that slab's, and the work is measured against it.", "The new slab is one more start, and not a search of the face's reconstructions, and the second joined cell is one more placing. A lower joined cell would have a higher work, and could have another line-up and dipole. The comparison with measurements had each search's own bare slabs and joined cell, so it doesn't test a work that is found this way."]}, "run_times": ["structure search with the learned potential PET-MAD and D3 (224 atoms): 487 s on 16 vCPUs (AMD EPYC).", "r²SCAN+rVV10 potentials and edges of a bulk crystal in our DFT code (16 atoms): 5 s on 16 vCPUs (AMD EPYC).", "HSE06 band edges of a bulk crystal in our DFT code (16 atoms): 9 s on 16 vCPUs (Intel Xeon).", "r²SCAN+rVV10 relaxation of a slab in our DFT code, 3 runs (80 to 224 atoms): 120 to 2,349 s each on 16 vCPUs (AMD EPYC).", "r²SCAN+rVV10 single point of a slab in our DFT code (224 atoms): 328 s on 60 vCPUs (AMD EPYC).", "r²SCAN+rVV10 single point of a slab in our DFT code, 2 runs (80 to 144 atoms): 153 to 485 s each on 16 vCPUs (AMD EPYC).", "r²SCAN+rVV10 single point of a slab in our DFT code, 2 runs (224 atoms): 289 to 316 s each on 60 vCPUs (AMD EPYC).", "r²SCAN+rVV10 single point of a slab in our DFT code (144 atoms): 115 s on 32 vCPUs (AMD EPYC).", "r²SCAN+rVV10 single point of a slab in our DFT code, 2 runs (80 atoms): 131 to 168 s each on 16 vCPUs (AMD EPYC).", "potentials and band edges of a bulk crystal in our DFT code, in r²SCAN+rVV10 (16 atoms): 12 s on 16 vCPUs (Intel Xeon).", "r²SCAN+rVV10 relaxation of a slab in our DFT code (80 atoms): 214 s on 16 vCPUs (Intel Xeon).", "search of a film's placings with the learned potential PET-MAD and D3 (224 atoms): 140 s on 16 vCPUs (AMD EPYC).", "r²SCAN+rVV10 relaxation of a slab in our DFT code (224 atoms): 170 s on 32 vCPUs (AMD EPYC).", "HSE06 band edges of YF₃, at listed points and over the zone, in our DFT code (16 atoms): 12 s on 16 vCPUs (AMD EPYC)."]}